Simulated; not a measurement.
{"material": "Fm-3m TaN(100) on Pca2₁ PtGeSe(010)", "family": "metals on semiconductors and insulators", "design": {"substrate": "PtGeSe", "film": "TaN Fm-3m", "fit": 1}, "method": "One abrupt interface between two stoichiometric slabs in vacuum, at 0 K, with the film strained to the substrate. Indices are on the axes of each space group's standard setting. Each crystal was relaxed beforehand in r²SCAN+rVV10 in VASP. The learned potential PET-MAD ranked its faces and endings, and with D3 chose the arrangement, and but for magnetic metals and some other magnets set the film's thinning and inner displacements and each slab's far face, which DFT holds as they are. r²SCAN+rVV10 in our DFT code (PAW, 480 eV, dipole correction) relaxed up to 6 Å on each side of the interface, and the same atoms of each slab alone, for up to three pairs of endings. The values are those of the pair with the highest work of separation less the cost of its two cuts, which is the potential's less what the bare slabs gain in DFT. Band edges are those of the unstrained bulk crystals in HSE06, plus any spin–orbit shift from r²SCAN in VASP, lined up by the atoms' potentials in each slab's middle, and followed to the interface along any field there.", "check_against_measurements": {"summary": "The barriers were compared with published measurements on 249 pairs, whatever face was measured and with a pair's two barriers related by its measured gap, and were 0.45 eV off for electrons and 0.53 for holes (root mean square), with the largest misses on wide gaps. Their differences between two substrates under one metal beat predicting none, though for electrons only narrowly without the gaps of over 5 eV, but those between two metals on one substrate didn't: they were 0.44 eV off against 0.38, though 70% of those measured at 0.2 eV or more had the right sign. The works were compared with those of 62 pairs, mostly from liquid drops on ceramics or glass and then raised by 28% (the median by which the solid metals' calculated surface energies exceed their liquids' measured surface tensions), and were 0.76 J/m² too high on average, most of all on nitrides, SiC and diamond, and their differences were worse than predicting none (1.04 against 0.54 J/m²). The dipole is unchecked. Where two metals' barriers were calculated to differ by 0.65 eV or more, the measured difference was typically a third of that, so a ranking of metals is the calculation's, and may not hold in real contacts. The 25 electron barriers that were calculated at 0.6 eV or less, with 1.5 eV or more for holes, were 0.5 eV too low on average. About a fifth of the library was added after this comparison: most of its magnets, ordered alloys and semimetals, every crystal of over 24 atoms, and those with Pr, Nd or a noble gas. Eleven electron barriers with those metals, seven of them Cr's, were then 0.77 eV off, or 0.43 without Cr on BN, which was 2.2 eV too low. Three more were stopped unfinished.", "properties": {"electron barrier": {"bar": "missed, with an error in a change of substrate of 0.63 eV, against a bar of 0.40 and 1.31 for predicting no change", "least_change_taken_as_resolved": "0.65 eV"}, "hole barrier": {"bar": "missed, with an error in a change of substrate of 0.80 eV, against a bar of 0.40 and 1.71 for predicting no change", "least_change_taken_as_resolved": "0.8 eV"}}, "failed": {"a barrier's change between two metals on one substrate": "an error of 0.44 eV, against a bar of 0.40 and 0.38 for predicting no change", "work of separation": "an error in a change of 1.04 J/m², against a bar of 0.45 and 0.54 for predicting no change"}}, "known_limit": "Against measurements of liquid metals on crystals with a gap, this method's works of separation did worse than predicting no change. They are those of ideal, clean faces, and can be many times the measured ones, above all on diamond, SiC and nitrides.", "warnings": ["Nothing tests how far the two crystals would react in time, or whether this interface could be grown. Other faces, endings or oxygen contents can give very different values."], "substrate": {"formula": "PtGeSe", "space_group": "Pca2_1", "lattice_lengths_A": [6.037, 6.093, 6.01], "face": "(010)", "cells_in_the_ending": 1, "outer_planes_before_relaxing": "Se₂, Pt₂ at 0.8 Å, Ge₂ at 1.5 Å, Ge₂ at 3.0 Å", "on_the_relaxed_bare_face": "each element's outermost atom lies at a depth of 0.0 Å for Se, 0.9 Å for Pt and 1.4 Å for Ge", "hse06_gap_eV": 0.9, "r2scan_rvv10_gap_without_spin_orbit_coupling_eV": 0.67, "spin_orbit_coupling_included": true, "bare_ionisation_energy_eV": 5.89, "bare_electron_affinity_eV": 4.99}, "film": {"formula": "TaN", "space_group": "Fm-3m", "lattice_lengths_A": [4.389, 4.389, 4.389], "face": "(100)", "cells_in_the_ending": 1, "outer_planes_before_relaxing": "TaN, TaN at 2.2 Å", "on_the_relaxed_bare_face": "each element's outermost atom lies at a depth of 0.0 Å for N and 0.4 Å for Ta", "note": "The lattice lengths are the unstrained crystal's, and the bare levels the strained film's.", "bare_work_function_eV": 3.28}, "fit": "4 cells of TaN(100) on 1 of PtGeSe(010), with [01-1] along [001], in 36.3 Å² and 96 atoms; the film is strained by −2.7% and −3.2% in the plane and +1.7% along its normal", "values": {"electron_barrier_eV": 0.44, "hole_barrier_eV": 0.46, "work_of_separation_J_per_m2": 1.96, "shortest_distance_across_A": 2.62, "interface_dipole_eV": -2.15}, "standard_errors": {}, "definitions": {"electron_barrier_eV": "The substrate's conduction edge less the Fermi level.", "hole_barrier_eV": "The Fermi level less the substrate's valence edge.", "work_of_separation_J_per_m2": "The energy to part the interface into two relaxed slabs, with the film still strained.", "shortest_distance_across_A": "The shortest distance between an atom of the substrate and one of the film.", "interface_dipole_eV": "How far joining raises the film's levels against the substrate's, from where a common vacuum level puts them."}, "search": ["the learned potential PET-MAD, with D3's dispersion, relaxed 32 placings, and has a work of separation of 1.79 J/m² for this one", "PtGeSe ends, before relaxing and in one cell of its face, in Se₂, Pt₂ at 0.8 Å, Ge₂ at 1.5 Å, Ge₂ at 3.0 Å", "TaN ends, before relaxing and in one cell of its face, in TaN, TaN at 2.2 Å"], "other_endings": [], "bonding": "shortest distance across 2.62 Å (Ta–Se, the film's atom first); contacts within 1.17 times their covalent radii and 0.7 Å of both atoms' shortest: Ta–Se 8.3 per nm² at 2.62–3.33 Å, Ta–Pt 5.5 per nm² at 2.94–3.10 Å", "structure": {"cell_A": [[6.01, 0.0, 0.0], [0.0, 6.037, 0.0], [0.0, 0.0, 50.4]], "symbols": "Se Se Pt Pt Ge Ge Ge Ge Pt Pt Se Se Se Se Pt Pt Ge Ge Ge Ge Pt Pt Se Se Se Se Pt Pt Ge Ge Ge Ge Pt Pt Se Se Se Se Pt Pt Ge Ge Ge Ge Pt Pt Se Se Ta N Ta N Ta N Ta N Ta N Ta N Ta N Ta N Ta N Ta N Ta N Ta N Ta N Ta N Ta N Ta N Ta N Ta N Ta N Ta N Ta N Ta N Ta N Ta N", "substrate_atoms": 48, "positions_from_the_learned_potential_A": [[3.71, 5.34, 6.86], [0.71, 3.72, 6.86], [5.99, 6.03, 7.74], [2.98, 3.03, 7.74], [2.28, 0.7, 8.28], [5.29, 2.32, 8.27], [5.25, 5.31, 9.92], [2.25, 3.74, 9.92], [3.0, 6.0, 10.57], [6.0, 3.06, 10.57], [0.68, 0.71, 11.32], [3.69, 2.31, 11.32], [3.7, 5.33, 13.0], [0.69, 3.72, 13.0], [0.02, 0.05, 13.75], [3.03, 2.97, 13.75], [2.3, 0.72, 14.45], [5.3, 2.3, 14.45], [5.3, 5.32, 15.97], [2.3, 3.73, 15.97], [3.03, 5.98, 16.67], [0.02, 3.07, 16.67], [0.69, 0.7, 17.42], [3.7, 2.32, 17.42], [3.7, 5.33, 19.09], [0.69, 3.72, 19.09], [0.02, 0.05, 19.84], [3.03, 2.97, 19.84], [2.3, 0.72, 20.54], [5.3, 2.3, 20.54], [5.3, 5.32, 22.06], [2.3, 3.73, 22.06], [3.03, 5.98, 22.77], [0.02, 3.07, 22.77], [0.69, 0.7, 23.52], [3.7, 2.32, 23.52], [3.7, 5.34, 25.18], [0.7, 3.72, 25.19], [0.02, 0.03, 25.93], [3.02, 2.99, 25.93], [2.3, 0.72, 26.61], [5.3, 2.28, 26.58], [5.3, 5.25, 28.19], [2.29, 3.79, 28.19], [3.09, 6.03, 28.89], [0.07, 3.01, 28.85], [0.75, 0.63, 29.53], [3.76, 2.38, 29.51], [1.97, 4.53, 43.15], [0.47, 0.01, 43.54], [0.47, 0.02, 41.21], [1.98, 4.55, 40.93], [1.97, 4.54, 38.65], [0.46, 0.02, 38.96], [0.5, 6.0, 36.67], [2.02, 4.5, 36.33], [2.03, 4.52, 34.06], [0.5, 5.99, 34.42], [0.52, 6.03, 32.08], [2.0, 4.47, 31.75], [4.98, 4.53, 43.15], [3.47, 0.01, 43.54], [3.48, 0.02, 41.21], [4.98, 4.55, 40.93], [4.97, 4.54, 38.65], [3.47, 0.02, 38.96], [3.44, 0.04, 36.67], [4.94, 4.58, 36.32], [4.92, 4.58, 34.06], [3.44, 0.08, 34.51], [3.5, 5.89, 31.72], [5.03, 4.51, 31.74], [1.97, 1.51, 43.15], [0.47, 3.03, 43.54], [0.47, 3.03, 41.21], [1.98, 1.53, 40.93], [1.97, 1.52, 38.65], [0.46, 3.03, 38.96], [0.44, 3.08, 36.66], [1.93, 1.56, 36.39], [1.92, 1.54, 34.16], [0.43, 3.08, 34.38], [0.48, 3.06, 32.06], [2.05, 1.46, 32.03], [4.98, 1.51, 43.15], [3.47, 3.03, 43.54], [3.48, 3.03, 41.21], [4.98, 1.53, 40.93], [4.97, 1.52, 38.65], [3.47, 3.03, 38.96], [3.51, 3.0, 36.67], [5.03, 1.48, 36.38], [5.02, 1.47, 34.14], [3.5, 2.98, 34.41], [3.53, 2.96, 32.07], [5.0, 1.44, 31.99]], "relaxed_positions_A": [[3.71, 5.34, 6.86], [0.71, 3.72, 6.86], [5.99, 6.03, 7.74], [2.98, 3.03, 7.74], [2.28, 0.7, 8.28], [5.29, 2.32, 8.27], [5.25, 5.31, 9.92], [2.25, 3.74, 9.92], [3.0, 6.0, 10.57], [6.0, 3.06, 10.57], [0.68, 0.71, 11.32], [3.69, 2.31, 11.32], [3.7, 5.33, 13.0], [0.69, 3.72, 13.0], [0.02, 0.05, 13.75], [3.03, 2.97, 13.75], [2.3, 0.72, 14.45], [5.3, 2.3, 14.45], [5.3, 5.32, 15.97], [2.3, 3.73, 15.97], [3.03, 5.98, 16.67], [0.02, 3.07, 16.67], [0.69, 0.7, 17.42], [3.7, 2.32, 17.42], [3.7, 5.33, 19.09], [0.69, 3.72, 19.09], [0.02, 0.05, 19.84], [3.03, 2.97, 19.84], [2.3, 0.72, 20.54], [5.3, 2.3, 20.54], [5.3, 5.32, 22.06], [2.3, 3.73, 22.06], [3.03, 5.98, 22.77], [0.02, 3.07, 22.77], [0.69, 0.7, 23.52], [3.7, 2.32, 23.52], [3.7, 5.34, 25.17], [0.7, 3.72, 25.17], [0.02, 0.04, 25.93], [3.02, 2.98, 25.93], [2.29, 0.73, 26.6], [5.3, 2.29, 26.6], [5.32, 5.26, 28.19], [2.31, 3.79, 28.18], [3.11, 6.01, 28.88], [0.1, 3.04, 28.89], [0.77, 0.66, 29.49], [3.79, 2.37, 29.52], [2.03, 4.46, 43.24], [0.53, -0.06, 43.63], [0.53, -0.06, 41.3], [2.03, 4.47, 41.02], [2.02, 4.47, 38.73], [0.52, -0.06, 39.05], [0.52, 5.98, 36.73], [2.01, 4.47, 36.39], [2.07, 4.55, 34.06], [0.52, 6.02, 34.43], [0.55, 6.11, 32.03], [2.04, 4.55, 31.68], [5.03, 4.46, 43.24], [3.53, -0.06, 43.63], [3.53, -0.06, 41.3], [5.04, 4.47, 41.02], [5.03, 4.47, 38.73], [3.53, -0.06, 39.05], [3.53, -0.07, 36.77], [5.04, 4.47, 36.39], [5.0, 4.55, 34.06], [3.53, -0.09, 34.7], [3.53, 5.99, 31.79], [5.04, 4.58, 31.69], [2.03, 1.44, 43.24], [0.53, 2.95, 43.63], [0.53, 2.96, 41.3], [2.03, 1.46, 41.02], [2.02, 1.45, 38.73], [0.52, 2.96, 39.05], [0.53, 2.98, 36.74], [2.02, 1.46, 36.45], [2.12, 1.41, 34.12], [0.53, 2.96, 34.34], [0.52, 3.21, 31.96], [2.01, 1.58, 31.99], [5.03, 1.44, 43.24], [3.53, 2.95, 43.63], [3.53, 2.96, 41.3], [5.04, 1.46, 41.02], [5.03, 1.45, 38.73], [3.53, 2.96, 39.05], [3.53, 2.99, 36.73], [5.03, 1.47, 36.45], [4.93, 1.41, 34.12], [3.53, 3.02, 34.44], [3.55, 3.0, 32.07], [5.09, 1.56, 32.01]], "largest_force_eV_per_A": 0.051}, "run_times": ["structure search with the learned potential PET-MAD and D3 (96 atoms): 129 s on 16 vCPUs (Intel Xeon).", "r²SCAN+rVV10 potentials and edges of a bulk crystal in our DFT code (12 atoms): 9 s on 16 vCPUs (AMD EPYC).", "HSE06 band edges of a bulk crystal in our DFT code (12 atoms): 22 s on 16 vCPUs (AMD EPYC).", "r²SCAN+rVV10 relaxation of a slab in our DFT code, 3 runs (48 to 96 atoms): 70 to 636 s each on 16 vCPUs (AMD EPYC).", "r²SCAN+rVV10 single point of a slab in our DFT code, 3 runs (48 to 96 atoms): 49 to 388 s each on 16 vCPUs (AMD EPYC, Intel Xeon)."]}